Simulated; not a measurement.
{"reaction": "AlH(CH3)2 + HI → Al(CH3)2I + H2", "what": "Protolysis in the gas: the I of HI takes the place of H on Al, and that leaves with its H.", "about": "One reaction of two uncharged molecules in the gas. The first is a precursor for atomic layer or chemical vapour deposition, a fragment of one or the product of its earlier exchanges, and the other a co-reactant, etchant, by-product or radical that it may meet. Such reactions run where doses overlap, and are only analogues of those on a surface. The reaction was listed by rule, so the same pair may react faster in another way, and its molecules may never have been made. Each is taken as a monomer, though some, such as BH3 and many of Al's, dimerise. Formulas show which atoms are joined, and no multiple bonds.", "method": {"program": "PySCF 2.15.1, in Gaussian basis sets with density fitting. Elements beyond Kr have scalar-relativistic core potentials, and lighter ones no relativity.", "search": "The learned potential OrbMol-v2 searched each molecule's shapes, conformers and spins. It sought the path from random guesses with the bonds half made, and by drawing the free molecules together, and followed each saddle down on both sides. Isomers of one complex are taken to interconvert freely.", "structures": "The lowest few forms of each molecule and the lowest path's saddles were relaxed in ωB97X-D3(BJ), in def2-TZVP with def2-SVP on C and H. So were that path's intermediates, and the reactants' complex and the deepest one where the potential binds them by over 34 kJ/mol, in one whole spin. That functional also gave the harmonic vibrations (by finite differences), the dipoles, the Mayer bond orders and the Hirshfeld charges, whose free atoms are spherical, spin-restricted Hartree–Fock ones.", "energies": "Single points on those structures in def2-TZVPD, with no counterpoise correction. ωB97M-V is the main method, and each molecule has the spin that is lowest in it. Open shells are unrestricted, and so is a singlet saddle, pair's complex or molecule with a partly filled d shell, where ωB97X-D3(BJ) finds that lower. Those states were tested for stability only in that functional, from which the others start. The d⁰ molecules of Cr, Ru and Os were tested too, unless a doubt says otherwise, but are taken as open shells only where all four functionals prefer that by 8 kJ/mol or more, since exact exchange favours it. Other singlet molecules are restricted and untested. r²SCAN has no exact exchange, and usually puts barriers too low. Spin–orbit coupling is left out, but for the levels of free O, OH and halogen atoms, which are from separate first-order PBE0 runs in our DFT code.", "CCSD(T)": "On restricted Hartree–Fock orbitals with a frozen core, in def2-TZVPP, plus MP2's change on going to def2-QZVPP. It isn't extrapolated to a complete basis. Transition metals' outer s and p shells, and the d shells of Ga to Br and In to I, are correlated in these valence bases with no counterpoise correction, which overbinds their saddles and complexes (by up to 26 kJ/mol, or 39%, in a few tests in MP2).", "thermal_terms": "Ideal gases at 1 bar, of rigid rotors with unscaled harmonic vibrations, each in one conformer. The entropy of modes under about 100 cm⁻¹ is damped by Grimme's formula. All the methods share these terms.", "rates": "Transition-state theory from the free reactants over each saddle, with Eckart's tunnelling. That is in series with their meeting, as hard spheres 5 Å across, and with the products' parting, by detailed balance with such a meeting (or for a single product, with its falling apart at kT/h). They're forward rates, in the limit of high pressure, with any complex in a steady state. An error of 10 kJ/mol changes one eightfold at 300 °C. The shared entropies' error can be tenfold too, and isn't in the spread."}, "known_errors": ["Against measurements on small molecules, ωB97M-V missed three of our five marks. Its reaction enthalpies are off by 7 kJ/mol on average (8%) in 27 cases with no transition metal, which passed, and by 20 (24%) in 14 with one, which missed. Its 16 rates of abstraction are off threefold on average, which passed. Its 12 other rates are off twentyfold, and their changes between like cases by 106%, which missed. The worst are its only two of transition metals: Ti(NMe2)4 with NH3 is ten million times too slow, for no known reason, and Fe(CO)4 with H2, which changes spin, 20,000 times too fast. Its 20 activation energies are off by 7 kJ/mol (42%), which missed. In that order CCSD(T), which lacks that Ti case, is off by 6%, 16%, elevenfold, eightfold and 21%. Four more cases have no calculated rate. Nearly all the rates are of silanes and germanes, and none is of Mo, W, Ru, Rh or Ir, nor of an exchange between centres, a silylation, an addition to an oxo or a transfer of O.", "In 47 random cases with a rate, most of them small, a separate search from other random starts gave one over ten times higher in 1 (2%), by 300,000 times, and over ten times lower in 2.", "DFT refines only the potential's lowest saddle for a stage, unless that fails. "], "molecules": {"AlH(CH3)2": {"spin": "singlet", "reacting_bonds": ["Al–H 1.59 Å, order 0.94"], "charges_e": ["Al +0.55"], "dipole_D": 0.75, "symmetry_number": 2}, "HI": {"spin": "singlet", "reacting_bonds": ["H–I 1.61 Å, order 0.99"], "dipole_D": 0.51, "symmetry_number": 1}, "Al(CH3)2I": {"spin": "singlet", "reacting_bonds": ["Al–I 2.47 Å, order 1.13"], "charges_e": ["Al +0.53"], "dipole_D": 2.25, "symmetry_number": 2}, "H2": {"spin": "singlet", "reacting_bonds": ["H–H 0.76 Å, order 1.00"], "dipole_D": 0.0, "symmetry_number": 2}}, "reaction_enthalpy_at_298_K_kJ_mol": {"ωB97M-V": -145.6, "PW6B95-D3(BJ)": -149.7, "PBE0-D3(BJ)": -149.8, "r²SCAN-D4": -153.7, "CCSD(T)": -149.6, "range": "8.1 kJ/mol, 5% of their mean size", "signs": "agree"}, "of_which_zero_point_kJ_mol": -1.1, "reaction_entropy_at_298_K_J_mol_K": -25.3, "ωB97M-V_reaction_free_energy_at_1_bar_kJ_mol": {"100 °C": -136.1, "200 °C": -133.7, "300 °C": -131.5, "400 °C": -129.3}, "paths": [{"whole_spin": "singlet", "tries": 192, "path": "The lowest that one search found. A lower one may exist.", "another_search": "Those tries were in two searches, of which the other gave a fall through the same pass as a saddle here, and so only a ceiling on this rate.", "stages": [{"saddle_between": "the reactants' complex and the products' complex, by descents in DFT", "imaginary_mode_cm-1": "310i", "enthalpy_over_the_free_reactants_at_298_K_kJ_mol": {"ωB97M-V": -10.5, "PW6B95-D3(BJ)": -18.8, "PBE0-D3(BJ)": -25.7, "r²SCAN-D4": -27.4, "CCSD(T)": -10.9, "range": "16.9 kJ/mol, 91% of their mean size", "signs": "agree"}, "of_which_zero_point_kJ_mol": 4.5, "entropy_at_298_K_J_mol_K": -143.5, "parting": ["Al–H 1.63 Å, order 0.80", "H–I 1.68 Å, order 0.77"], "forming": ["Al–I 2.95 Å, order 0.34", "H–H 1.57 Å, order 0.10"], "charge_on_the_first_reactants_atoms_e": -0.1, "structure_Å": "Al 0.00 0.00 0.00; C 1.93 -0.13 0.27; H 2.22 0.28 1.25; H 2.47 0.44 -0.50; H 2.28 -1.17 0.21; C -1.12 1.52 0.47; H -0.84 1.94 1.45; H -1.01 2.34 -0.27; H -2.19 1.26 0.50; H -0.65 -1.08 -1.04; I -0.97 -2.01 1.93; H -1.00 -1.88 0.26"}]}], "rates": {"°C": [100, 200, 300, 400], "log10_rate_constant_cm3_per_molecule_and_s": {"ωB97M-V": [-12.4, -12.6, -12.6, -12.6], "PW6B95-D3(BJ)": [-11.3, -11.6, -11.8, -12.0], "PBE0-D3(BJ)": [-10.4, -10.9, -11.2, -11.4], "r²SCAN-D4": [-10.2, -10.7, -11.1, -11.3], "CCSD(T)": [-12.4, -12.5, -12.6, -12.6], "range": [2.2, 1.9, 1.5, 1.3]}, "ωB97M-V_log10_chance_per_collision": [-3.0, -3.1, -3.2, -3.3], "ωB97M-V_limited_at_300_°C_by": "a saddle", "ωB97M-V_tunnelling_factor_at_the_highest_saddle": [1.0, 1.0, 1.0, 1.0]}, "doubts": ["Some of these results are doubtful; see the notes after them."], "notes_on_the_results": {"doubts": ["Its highest saddle lies below the free reactants in electronic energy, where transition-state theory overstates the rate. No barrier was sought on the way into the complex before it."]}, "run_times": ["search over shapes, conformers and spins, with the learned potential OrbMol-v2, 4 runs (2 to 10 atoms): 7 to 20 s each on 4 vCPUs (AMD EPYC, Intel Xeon).", "ωB97X-D3(BJ) relaxations and vibrations, and single points in four functionals, in PySCF, 4 runs (2 to 10 atoms): 8 to 277 s each on 4 vCPUs (AMD EPYC).", "search for a reaction's path, with the learned potential OrbMol-v2, 2 runs (12 atoms): 257 to 367 s each on 16 vCPUs (AMD EPYC).", "ωB97X-D3(BJ) saddle search and vibrations, and single points in four functionals, in PySCF (12 atoms): 699 s on 8 vCPUs (AMD EPYC).", "CCSD(T) in a triple-zeta basis, and MP2 in that and a quadruple-zeta one, in PySCF, 2 runs (10 to 12 atoms): 258 to 830 s each on 8 vCPUs (AMD EPYC).", "ωB97X-D3(BJ) single points along a path, in PySCF (12 atoms): 149 s on 8 vCPUs (Intel Xeon).", "CCSD(T) in a triple-zeta basis, and MP2 in that and a quadruple-zeta one, in PySCF, 3 runs (2 to 10 atoms): 4 to 158 s each on 4 vCPUs (AMD EPYC)."]}